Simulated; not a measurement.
{"series": "Ordered monolayers: R–NH₂ → RNH₂*; bare NiAl(110); 3.46 molecules per nm²", "what_changes": "the tail", "about": "These values are gathered from the members' own records, and the series may have further members that aren't given here. A pair of members is compared in the methods that have both. The methods disagree on it if two put it in opposite orders, each by more than any stated margin, and it's otherwise too close to tell if one is within that margin. Signs are counted likewise. A percentage is null where the mean size is within the margin. Agreement between methods doesn't show that they're right.", "quantities": [{"quantity": "the energy of the equation, per molecule, in eV", "methods_and_checks": ["Plane-wave PAW DFT in VASP 6.6.1, at 0 K with no vibrations. rev-vdW-DF2 relaxed the structures, and r²SCAN+rVV10, optB88-vdW and BEEF-vdW are single points on those. These calculations missed our marks against measured monolayers, as their changes of work function are off by 69 to 87%, mostly too negative, and their energies are unchecked. A second, harder search of 55 random layers found a packing over 0.1 eV lower for 3 of them, by up to 0.3 eV (16%). It moved their changes of work function, which depend strongly on the packing, by about 0.14 eV (12%) on average, and by up to 1.6 eV."], "members": [{"member": "R = butyl", "rev-vdW-DF2": -1.13, "r²SCAN+rVV10": -1.19, "optB88-vdW": -1.26, "BEEF-vdW": -0.78}, {"member": "R = phenyl", "rev-vdW-DF2": -0.98, "r²SCAN+rVV10": -1.04, "optB88-vdW": -1.12, "BEEF-vdW": -0.68}, {"member": "R = octyl", "rev-vdW-DF2": -1.4, "r²SCAN+rVV10": -1.46, "optB88-vdW": -1.66, "BEEF-vdW": -0.96}, {"member": "R = 1H,1H,2H,2H-perfluorodecyl", "rev-vdW-DF2": -1.51, "r²SCAN+rVV10": -1.76, "optB88-vdW": -2.01, "BEEF-vdW": -1.44}, {"member": "R = dodecyl", "rev-vdW-DF2": -1.75, "r²SCAN+rVV10": -1.82, "optB88-vdW": -2.15, "BEEF-vdW": -1.18}, {"member": "R = octadecyl", "rev-vdW-DF2": -2.24, "r²SCAN+rVV10": -2.29, "optB88-vdW": -2.84, "BEEF-vdW": -1.69}], "agreement": {"margin": 0.1, "all methods": {"on_each_member's_sign": {"agree": 6, "disagree": 0}, "on_each_pair's_order": {"agree": 13, "disagree": 1, "too_close_to_tell": 1}}, "r²SCAN+rVV10 against rev-vdW-DF2": {"on_each_member's_sign": {"agree": 6, "disagree": 0}, "on_each_pair's_order": {"agree": 14, "disagree": 0, "too_close_to_tell": 1}, "mean_difference": -0.0917, "mean_absolute_difference_as_percent_of_the_mean_size": 6.1, "mean_absolute_difference_in_changes_between_members_as_percent_of_their_mean_size": 12.5}, "optB88-vdW against rev-vdW-DF2": {"on_each_member's_sign": {"agree": 6, "disagree": 0}, "on_each_pair's_order": {"agree": 15, "disagree": 0}, "mean_difference": -0.338, "mean_absolute_difference_as_percent_of_the_mean_size": 22.5, "mean_absolute_difference_in_changes_between_members_as_percent_of_their_mean_size": 43.2}, "BEEF-vdW against rev-vdW-DF2": {"on_each_member's_sign": {"agree": 6, "disagree": 0}, "on_each_pair's_order": {"agree": 13, "disagree": 1, "too_close_to_tell": 1}, "mean_difference": 0.38, "mean_absolute_difference_as_percent_of_the_mean_size": 25.3, "mean_absolute_difference_in_changes_between_members_as_percent_of_their_mean_size": 40.4}}}, {"quantity": "the change of work function, in eV", "methods_and_checks": ["Plane-wave PAW DFT in VASP 6.6.1, at 0 K with no vibrations. rev-vdW-DF2 relaxed the structures, and r²SCAN+rVV10, optB88-vdW and BEEF-vdW are single points on those. These calculations missed our marks against measured monolayers, as their changes of work function are off by 69 to 87%, mostly too negative, and their energies are unchecked. A second, harder search of 55 random layers found a packing over 0.1 eV lower for 3 of them, by up to 0.3 eV (16%). It moved their changes of work function, which depend strongly on the packing, by about 0.14 eV (12%) on average, and by up to 1.6 eV."], "members": [{"member": "R = butyl", "rev-vdW-DF2": -2.47, "r²SCAN+rVV10": -2.6, "optB88-vdW": -2.46, "BEEF-vdW": -2.45}, {"member": "R = phenyl", "rev-vdW-DF2": -1.93, "r²SCAN+rVV10": -2.04, "optB88-vdW": -1.94, "BEEF-vdW": -1.91}, {"member": "R = octyl", "rev-vdW-DF2": -2.5, "r²SCAN+rVV10": -2.62, "optB88-vdW": -2.51, "BEEF-vdW": -2.5}, {"member": "R = 1H,1H,2H,2H-perfluorodecyl", "rev-vdW-DF2": -1.45, "r²SCAN+rVV10": -1.58, "optB88-vdW": -1.46, "BEEF-vdW": -1.4}, {"member": "R = dodecyl", "rev-vdW-DF2": -2.5, "r²SCAN+rVV10": -2.62, "optB88-vdW": -2.5, "BEEF-vdW": -2.5}, {"member": "R = octadecyl", "rev-vdW-DF2": -2.47, "r²SCAN+rVV10": -2.59, "optB88-vdW": -2.43, "BEEF-vdW": -2.46}], "agreement": {"margin": 0.3, "all methods": {"on_each_member's_sign": {"agree": 6, "disagree": 0}, "on_each_pair's_order": {"agree": 9, "disagree": 0, "too_close_to_tell": 6}}, "r²SCAN+rVV10 against rev-vdW-DF2": {"on_each_member's_sign": {"agree": 6, "disagree": 0}, "on_each_pair's_order": {"agree": 9, "disagree": 0, "too_close_to_tell": 6}, "mean_difference": -0.122, "mean_absolute_difference_as_percent_of_the_mean_size": 5.5, "mean_absolute_difference_in_changes_between_members_as_percent_of_their_mean_size": 1.9}, "optB88-vdW against rev-vdW-DF2": {"on_each_member's_sign": {"agree": 6, "disagree": 0}, "on_each_pair's_order": {"agree": 9, "disagree": 0, "too_close_to_tell": 6}, "mean_difference": 0.00333, "mean_absolute_difference_as_percent_of_the_mean_size": 0.6, "mean_absolute_difference_in_changes_between_members_as_percent_of_their_mean_size": 4.6}, "BEEF-vdW against rev-vdW-DF2": {"on_each_member's_sign": {"agree": 6, "disagree": 0}, "on_each_pair's_order": {"agree": 9, "disagree": 0, "too_close_to_tell": 6}, "mean_difference": 0.0167, "mean_absolute_difference_as_percent_of_the_mean_size": 0.8, "mean_absolute_difference_in_changes_between_members_as_percent_of_their_mean_size": 4.6}}}]}